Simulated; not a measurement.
{"series": "Covers on the 0.76 nm (100) film of Rh (fcc)", "what_changes": "the element on its upper face, at 6.9 atoms per nm²", "about": "These values are gathered from the members' own records, and the series may have further members that aren't given here. A pair of members is compared in the methods that have both. The methods disagree on it if two put it in opposite orders, each by more than any stated margin, and it's otherwise too close to tell if one is within that margin. Signs are counted likewise. A percentage is null where the mean size is within the margin. Agreement between methods doesn't show that they're right.", "quantities": [{"quantity": "the change in the ballistic conductance along [011], in % of the bare film's", "methods_and_checks": ["Plane-wave DFT in VASP, for perfect, free-standing cuts through the crystal, relaxed in r²SCAN, and scaled to each other method's lattice. The cover has one atom in every 2 repeats of the bare film, or 6.9 per nm². It's perfectly ordered, so it changes the bands but scatters nothing. Its atoms lie 3.8 Å apart, in rows that are 3.8 Å apart and run at 45° to [011] and 0° to [001]. Sizes are nominal. The ballistic conductance counts the open channels at 300 K, and isn't a resistivity. It hasn't been checked against measurements."], "members": [{"member": "Cl", "note": "Of the bare film. It has moments in r²SCAN, unlike the bulk in these runs. r²SCAN tends to overestimate a metal's moments, so they may be too large or spurious. Of the bare film. The methods differ by over half on the largest moment, which is part of their spread.", "r²SCAN": -19.0, "PBEsol": -42.0, "RPBE": -32.0}, {"member": "F", "note": "It has moments in r²SCAN, unlike the bulk in these runs. r²SCAN tends to overestimate a metal's moments, so they may be too large or spurious. The methods differ by over half on the largest moment, which is part of their spread.", "r²SCAN": -24.0, "PBEsol": -41.0, "RPBE": -31.0}, {"member": "H", "note": "It has moments in r²SCAN, unlike the bulk in these runs. r²SCAN tends to overestimate a metal's moments, so they may be too large or spurious. The methods differ by over half on the largest moment, which is part of their spread.", "r²SCAN": -15.0, "PBEsol": -23.0, "RPBE": -11.0}, {"member": "N", "note": "In r²SCAN two starts ended in different states of the spins. Of the bare film. It has moments in r²SCAN, unlike the bulk in these runs. r²SCAN tends to overestimate a metal's moments, so they may be too large or spurious. Of the bare film. The methods differ by over half on the largest moment, which is part of their spread.", "r²SCAN": -29.0, "PBEsol": -47.0, "RPBE": -39.0}, {"member": "O", "note": "It has moments in r²SCAN, unlike the bulk in these runs. r²SCAN tends to overestimate a metal's moments, so they may be too large or spurious. Only r²SCAN's values are of a state with spin, as the other methods' final runs have none, which is part of their spread. In r²SCAN its moments gain under 5 meV, and weren't checked on denser k-points, so the state with no spin may be as low. In r²SCAN two starts ended in different states of the spins. Of the bare film. The methods differ by over half on the largest moment, which is part of their spread.", "r²SCAN": -29.0, "PBEsol": -44.0, "RPBE": -37.0}], "agreement": {"margin": 3.0, "all methods": {"on_each_member's_sign": {"agree": 5, "disagree": 0}, "on_each_pair's_order": {"agree": 6, "disagree": 0, "too_close_to_tell": 4}}, "PBEsol against r²SCAN": {"on_each_member's_sign": {"agree": 5, "disagree": 0}, "on_each_pair's_order": {"agree": 6, "disagree": 0, "too_close_to_tell": 4}, "mean_difference": -16.2, "mean_absolute_difference_as_percent_of_the_mean_size": 69.8, "mean_absolute_difference_in_changes_between_members_as_percent_of_their_mean_size": 86.8}, "RPBE against r²SCAN": {"on_each_member's_sign": {"agree": 5, "disagree": 0}, "on_each_pair's_order": {"agree": 8, "disagree": 0, "too_close_to_tell": 2}, "mean_difference": -6.8, "mean_absolute_difference_as_percent_of_the_mean_size": 36.2, "mean_absolute_difference_in_changes_between_members_as_percent_of_their_mean_size": 97.4}}}, {"quantity": "the change in the ballistic conductance along [001], in % of the bare film's", "methods_and_checks": ["Plane-wave DFT in VASP, for perfect, free-standing cuts through the crystal, relaxed in r²SCAN, and scaled to each other method's lattice. The cover has one atom in every 2 repeats of the bare film, or 6.9 per nm². It's perfectly ordered, so it changes the bands but scatters nothing. Its atoms lie 3.8 Å apart, in rows that are 3.8 Å apart and run at 45° to [011] and 0° to [001]. Sizes are nominal. The ballistic conductance counts the open channels at 300 K, and isn't a resistivity. It hasn't been checked against measurements."], "members": [{"member": "Cl", "note": "Of the bare film. It has moments in r²SCAN, unlike the bulk in these runs. r²SCAN tends to overestimate a metal's moments, so they may be too large or spurious. Of the bare film. The methods differ by over half on the largest moment, which is part of their spread.", "r²SCAN": -16.0, "PBEsol": -40.0, "RPBE": -30.0}, {"member": "F", "note": "It has moments in r²SCAN, unlike the bulk in these runs. r²SCAN tends to overestimate a metal's moments, so they may be too large or spurious. The methods differ by over half on the largest moment, which is part of their spread.", "r²SCAN": -18.0, "PBEsol": -38.0, "RPBE": -29.0}, {"member": "H", "note": "It has moments in r²SCAN, unlike the bulk in these runs. r²SCAN tends to overestimate a metal's moments, so they may be too large or spurious. The methods differ by over half on the largest moment, which is part of their spread.", "r²SCAN": -11.0, "PBEsol": -21.0, "RPBE": -8.0}, {"member": "N", "note": "In r²SCAN two starts ended in different states of the spins. Of the bare film. It has moments in r²SCAN, unlike the bulk in these runs. r²SCAN tends to overestimate a metal's moments, so they may be too large or spurious. Of the bare film. The methods differ by over half on the largest moment, which is part of their spread.", "r²SCAN": -26.0, "PBEsol": -45.0, "RPBE": -37.0}, {"member": "O", "note": "It has moments in r²SCAN, unlike the bulk in these runs. r²SCAN tends to overestimate a metal's moments, so they may be too large or spurious. Only r²SCAN's values are of a state with spin, as the other methods' final runs have none, which is part of their spread. In r²SCAN its moments gain under 5 meV, and weren't checked on denser k-points, so the state with no spin may be as low. In r²SCAN two starts ended in different states of the spins. Of the bare film. The methods differ by over half on the largest moment, which is part of their spread.", "r²SCAN": -26.0, "PBEsol": -43.0, "RPBE": -35.0}], "agreement": {"margin": 3.0, "all methods": {"on_each_member's_sign": {"agree": 5, "disagree": 0}, "on_each_pair's_order": {"agree": 7, "disagree": 0, "too_close_to_tell": 3}}, "PBEsol against r²SCAN": {"on_each_member's_sign": {"agree": 5, "disagree": 0}, "on_each_pair's_order": {"agree": 7, "disagree": 0, "too_close_to_tell": 3}, "mean_difference": -18.0, "mean_absolute_difference_as_percent_of_the_mean_size": 92.8, "mean_absolute_difference_in_changes_between_members_as_percent_of_their_mean_size": 77.5}, "RPBE against r²SCAN": {"on_each_member's_sign": {"agree": 5, "disagree": 0}, "on_each_pair's_order": {"agree": 8, "disagree": 0, "too_close_to_tell": 2}, "mean_difference": -8.4, "mean_absolute_difference_as_percent_of_the_mean_size": 49.5, "mean_absolute_difference_in_changes_between_members_as_percent_of_their_mean_size": 90.0}}}]}